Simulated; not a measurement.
{"series": "Guests at the Σ3 (112)[1-10] symmetric tilt boundary of Cu (fcc)", "what_changes": "the guest", "about": "These values are gathered from the members' own records, and the series may have further members that aren't given here. A pair of members is compared in the methods that have both. The methods disagree on it if two put it in opposite orders, each by more than any stated margin, and it's otherwise too close to tell if one is within that margin. Signs are counted likewise. A percentage is null where the mean size is within the margin. Agreement between methods doesn't show that they're right.", "quantities": [{"quantity": "segregation energy, in eV: the guest's lowest form at the boundary less its lowest in the bulk, so negative where it's bound", "methods_and_checks": [{"for": ["H", "B", "C", "N", "O", "F", "Mg", "Al", "Si", "P", "S", "Cl", "Ti", "V", "Ni", "Zn", "Ga", "Ge", "Zr", "Nb", "Mo", "Ru", "Pd", "Ag", "In", "Hf", "Ta", "W", "Re", "Pt", "Au", "Bi"], "about": "r²SCAN relaxations, from a learned potential's search, with the other methods as single points on those structures, scaled to their own lattices. They're at 0 K, with one guest in a small periodic cell. In our tests on 14 cases in metals, twice the area moved the lowest segregation energy by 0.04 eV on average (6% of the mean size, and at most 0.20 eV), and the change in the work of separation by 0.05 eV on average (5% of the mean size, and at most 0.39 eV). Harder searches on other potentials found a form over 0.05 eV lower, in the bulk or at the boundary, in none of 40 random cases, and on the faces in 1 of 40. This sort missed its lab check, of segregation energies in metals. Differences between guests' enthalpies in one metal were off by 0.43 eV, or 139% of their measured size. The median of three of our higher-energy boundaries stood for a polycrystal. Ours is the lowest site's energy at 0 K, while a measurement is made hot, and averages over many sites."}, {"for": ["Cr", "Mn", "Fe", "Co"], "about": "r²SCAN relaxations, from a learned potential's search, with the other methods as single points on those structures, scaled to their own lattices. They're at 0 K, with one guest in a small periodic cell. In our tests on 14 cases in metals, twice the area moved the lowest segregation energy by 0.04 eV on average (6% of the mean size, and at most 0.20 eV), and the change in the work of separation by 0.05 eV on average (5% of the mean size, and at most 0.39 eV). Harder searches on other potentials found a form over 0.05 eV lower, in the bulk or at the boundary, in none of 40 random cases, and on the faces in 1 of 40. This sort missed its lab check, of segregation energies in metals. Differences between guests' enthalpies in one metal were off by 0.43 eV, or 139% of their measured size. The median of three of our higher-energy boundaries stood for a polycrystal. Ours is the lowest site's energy at 0 K, while a measurement is made hot, and averages over many sites."}], "members": [{"member": "H", "r²SCAN": -0.07, "PBEsol": -0.06, "RPBE": -0.05}, {"member": "B", "r²SCAN": -1.09, "PBEsol": -1.11, "RPBE": -0.88}, {"member": "C", "r²SCAN": -0.57, "PBEsol": -0.61, "RPBE": -0.4}, {"member": "N", "r²SCAN": -0.39, "PBEsol": -0.37, "RPBE": -0.3}, {"member": "O", "r²SCAN": -0.76, "PBEsol": -0.77, "RPBE": -0.66}, {"member": "F", "r²SCAN": -0.47, "PBEsol": -0.41, "RPBE": -0.39}, {"member": "Mg", "r²SCAN": -0.33, "PBEsol": -0.32, "RPBE": -0.29}, {"member": "Al", "r²SCAN": -0.09, "PBEsol": -0.11, "RPBE": -0.05}, {"member": "Si", "r²SCAN": -0.16, "PBEsol": -0.15, "RPBE": -0.16}, {"member": "P", "r²SCAN": -0.35, "PBEsol": -0.33, "RPBE": -0.3}, {"member": "S", "r²SCAN": -0.5, "PBEsol": -0.41, "RPBE": -0.4}, {"member": "Cl", "r²SCAN": -0.67, "PBEsol": -0.52, "RPBE": -0.55}, {"member": "Ti", "r²SCAN": -0.21, "PBEsol": -0.18, "RPBE": -0.16}, {"member": "V", "r²SCAN": -0.17, "PBEsol": -0.09, "RPBE": -0.11}, {"member": "Cr", "r²SCAN": -0.18, "PBEsol": -0.09, "RPBE": -0.11}, {"member": "Mn", "r²SCAN": -0.15, "PBEsol": -0.09, "RPBE": -0.09}, {"member": "Fe", "r²SCAN": -0.06, "PBEsol": 0.01, "RPBE": 0.0}, {"member": "Co", "r²SCAN": 0.01, "PBEsol": 0.05, "RPBE": 0.04}, {"member": "Ni", "r²SCAN": -0.02, "PBEsol": -0.01, "RPBE": -0.02}, {"member": "Zn", "r²SCAN": -0.07, "PBEsol": -0.07, "RPBE": -0.06}, {"member": "Ga", "r²SCAN": -0.06, "PBEsol": -0.08, "RPBE": -0.04}, {"member": "Ge", "r²SCAN": -0.11, "PBEsol": -0.11, "RPBE": -0.09}, {"member": "Zr", "r²SCAN": -0.71, "PBEsol": -0.65, "RPBE": -0.57}, {"member": "Nb", "r²SCAN": -0.37, "PBEsol": -0.33, "RPBE": -0.26}, {"member": "Mo", "r²SCAN": -0.22, "PBEsol": -0.22, "RPBE": -0.15}, {"member": "Ru", "r²SCAN": -0.08, "PBEsol": -0.08, "RPBE": -0.03}, {"member": "Pd", "r²SCAN": -0.14, "PBEsol": -0.13, "RPBE": -0.1}, {"member": "Ag", "r²SCAN": -0.27, "PBEsol": -0.24, "RPBE": -0.23}, {"member": "In", "r²SCAN": -0.37, "PBEsol": -0.36, "RPBE": -0.32}, {"member": "Hf", "r²SCAN": -0.58, "PBEsol": -0.53, "RPBE": -0.46}, {"member": "Ta", "r²SCAN": -0.29, "PBEsol": -0.31, "RPBE": -0.23}, {"member": "W", "r²SCAN": -0.21, "PBEsol": -0.22, "RPBE": -0.15}, {"member": "Re", "r²SCAN": -0.15, "PBEsol": -0.16, "RPBE": -0.08}, {"member": "Pt", "r²SCAN": -0.14, "PBEsol": -0.14, "RPBE": -0.08}, {"member": "Au", "r²SCAN": -0.23, "PBEsol": -0.23, "RPBE": -0.18}, {"member": "Bi", "r²SCAN": -0.67, "PBEsol": -0.66, "RPBE": -0.59}], "agreement": {"margin": 0.05, "PBEsol against r²SCAN": {"on_each_member's_sign": {"agree": 33, "disagree": 0, "too_close_to_tell": 3}, "on_each_pair's_order": {"agree": 504, "disagree": 1, "too_close_to_tell": 125}, "mean_difference": 0.0225, "mean_absolute_difference_as_percent_of_the_mean_size": 10.2, "mean_absolute_difference_in_changes_between_members_as_percent_of_their_mean_size": 15.7}, "RPBE against r²SCAN": {"on_each_member's_sign": {"agree": 29, "disagree": 0, "too_close_to_tell": 7}, "on_each_pair's_order": {"agree": 510, "disagree": 0, "too_close_to_tell": 120}, "mean_difference": 0.0667, "mean_absolute_difference_as_percent_of_the_mean_size": 22.0, "mean_absolute_difference_in_changes_between_members_as_percent_of_their_mean_size": 17.9}}}, {"quantity": "change in the ideal work of separation, in eV for each guest, when the boundary is parted into two free faces, with the guest in its lowest form on or just under either face", "methods_and_checks": [{"for": ["H", "B", "C", "N", "O", "F", "Mg", "Al", "Si", "P", "S", "Cl", "Ti", "V", "Ni", "Zn", "Ga", "Ge", "Zr", "Nb", "Mo", "Ru", "Pd", "Ag", "In", "Hf", "Ta", "W", "Re", "Pt", "Au", "Bi"], "about": "r²SCAN relaxations, from a learned potential's search, with the other methods as single points on those structures, scaled to their own lattices. They're at 0 K, with one guest in a small periodic cell. In our tests on 14 cases in metals, twice the area moved the lowest segregation energy by 0.04 eV on average (6% of the mean size, and at most 0.20 eV), and the change in the work of separation by 0.05 eV on average (5% of the mean size, and at most 0.39 eV). Harder searches on other potentials found a form over 0.05 eV lower, in the bulk or at the boundary, in none of 40 random cases, and on the faces in 1 of 40. This sort passed its lab check, of the sign of a guest's effect on cohesion in metals. Most of those measurements are loose, and the size of the change is unchecked."}, {"for": ["Cr", "Mn", "Fe", "Co"], "about": "r²SCAN relaxations, from a learned potential's search, with the other methods as single points on those structures, scaled to their own lattices. They're at 0 K, with one guest in a small periodic cell. In our tests on 14 cases in metals, twice the area moved the lowest segregation energy by 0.04 eV on average (6% of the mean size, and at most 0.20 eV), and the change in the work of separation by 0.05 eV on average (5% of the mean size, and at most 0.39 eV). Harder searches on other potentials found a form over 0.05 eV lower, in the bulk or at the boundary, in none of 40 random cases, and on the faces in 1 of 40. This sort passed its lab check, of the sign of a guest's effect on cohesion in metals. Most of those measurements are loose, and the size of the change is unchecked."}], "members": [{"member": "H", "r²SCAN": -0.74, "PBEsol": -0.65, "RPBE": -0.63}, {"member": "B", "r²SCAN": 0.29, "PBEsol": 0.34, "RPBE": 0.38}, {"member": "C", "r²SCAN": -0.19, "PBEsol": -0.13, "RPBE": -0.19}, {"member": "N", "r²SCAN": -0.81, "PBEsol": -0.86, "RPBE": -0.75}, {"member": "O", "r²SCAN": -1.27, "PBEsol": -1.41, "RPBE": -1.31}, {"member": "F", "r²SCAN": -2.32, "PBEsol": -2.46, "RPBE": -2.22}, {"member": "Mg", "r²SCAN": -0.43, "PBEsol": -0.49, "RPBE": -0.15}, {"member": "Al", "r²SCAN": -0.08, "PBEsol": -0.08, "RPBE": 0.02}, {"member": "Si", "r²SCAN": -0.26, "PBEsol": -0.21, "RPBE": -0.1}, {"member": "P", "r²SCAN": -1.01, "PBEsol": -0.88, "RPBE": -0.79}, {"member": "S", "r²SCAN": -2.09, "PBEsol": -1.98, "RPBE": -1.85}, {"member": "Cl", "r²SCAN": -3.46, "PBEsol": -3.35, "RPBE": -3.23}, {"member": "Ti", "r²SCAN": 0.1, "PBEsol": 0.07, "RPBE": 0.05}, {"member": "V", "r²SCAN": 0.11, "PBEsol": 0.02, "RPBE": 0.04}, {"member": "Cr", "r²SCAN": 0.05, "PBEsol": 0.15, "RPBE": 0.15}, {"member": "Mn", "r²SCAN": 0.02, "PBEsol": 0.15, "RPBE": 0.15}, {"member": "Fe", "r²SCAN": 0.03, "PBEsol": -0.02, "RPBE": -0.02}, {"member": "Co", "r²SCAN": 0.0, "PBEsol": 0.01, "RPBE": 0.0}, {"member": "Ni", "r²SCAN": 0.01, "PBEsol": 0.01, "RPBE": 0.01}, {"member": "Zn", "r²SCAN": -0.23, "PBEsol": -0.24, "RPBE": -0.19}, {"member": "Ga", "r²SCAN": -0.42, "PBEsol": -0.4, "RPBE": -0.32}, {"member": "Ge", "r²SCAN": -0.8, "PBEsol": -0.73, "RPBE": -0.6}, {"member": "Zr", "r²SCAN": 0.27, "PBEsol": 0.24, "RPBE": 0.38}, {"member": "Nb", "r²SCAN": 0.24, "PBEsol": 0.2, "RPBE": 0.13}, {"member": "Mo", "r²SCAN": 0.14, "PBEsol": 0.15, "RPBE": 0.09}, {"member": "Ru", "r²SCAN": 0.11, "PBEsol": 0.11, "RPBE": 0.05}, {"member": "Pd", "r²SCAN": 0.0, "PBEsol": 0.02, "RPBE": 0.01}, {"member": "Ag", "r²SCAN": -0.49, "PBEsol": -0.45, "RPBE": -0.44}, {"member": "In", "r²SCAN": -0.92, "PBEsol": -0.91, "RPBE": -0.74}, {"member": "Hf", "r²SCAN": 0.34, "PBEsol": 0.29, "RPBE": 0.42}, {"member": "Ta", "r²SCAN": 0.16, "PBEsol": 0.17, "RPBE": 0.11}, {"member": "W", "r²SCAN": 0.13, "PBEsol": 0.14, "RPBE": 0.07}, {"member": "Re", "r²SCAN": 0.11, "PBEsol": 0.12, "RPBE": 0.05}, {"member": "Pt", "r²SCAN": -0.01, "PBEsol": 0.02, "RPBE": 0.01}, {"member": "Au", "r²SCAN": -0.43, "PBEsol": -0.35, "RPBE": -0.39}, {"member": "Bi", "r²SCAN": -2.47, "PBEsol": -2.3, "RPBE": -1.92}], "agreement": {"margin": 0.05, "PBEsol against r²SCAN": {"on_each_member's_sign": {"agree": 28, "disagree": 0, "too_close_to_tell": 8}, "on_each_pair's_order": {"agree": 547, "disagree": 4, "too_close_to_tell": 79}, "mean_difference": 0.0175, "mean_absolute_difference_as_percent_of_the_mean_size": 9.8, "mean_absolute_difference_in_changes_between_members_as_percent_of_their_mean_size": 9.4}, "RPBE against r²SCAN": {"on_each_member's_sign": {"agree": 24, "disagree": 0, "too_close_to_tell": 12}, "on_each_pair's_order": {"agree": 525, "disagree": 13, "too_close_to_tell": 92}, "mean_difference": 0.0722, "mean_absolute_difference_as_percent_of_the_mean_size": 18.5, "mean_absolute_difference_in_changes_between_members_as_percent_of_their_mean_size": 16.2}}}]}